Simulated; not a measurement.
{"property": "energy of slip along a plane", "host": "ZrC", "host_structure": "rock-salt", "slip": "slip by 1/2[1 -1 0] on (1 1 0)", "series": ["The slip by 1/2[1 -1 0] on (1 1 0) in rock-salt crystals", "Slip in rock-salt ZrC"], "definition": "It's the generalised stacking-fault energy: the excess over the perfect crystal, for each unit of area, as the crystal above a plane slips on that below. Its highest value is the unstable fault energy, and isn't a dislocation's Peierls barrier. On the straight path the atoms and the cell relax only along the normal. Its second half mirrors its first. No atom relaxes along the vector, and the plane keeps its smallest cell, so a lower route may exist.", "method": "r²SCAN in our DFT code, with plane waves and PAW, in a leaning periodic cell of 26 atoms with no vacuum, and one slip plane in its 22 Å. The learned potential PET-MAD mapped 143 shifts, up to 1.2 Å to either side of the straight path. It found no route over 4% lower, and r²SCAN's top fell by under 2% when it was shaken and freed sideways. The plane waves faded out smoothly about a cutoff of 390 eV, with Gaussian smearing of 0.2 eV, and energies are taken to zero width. It was relaxed on 10×7×2 (generalised) k-points, and its energy is on 17×12×2 (generalised). Our DFT code's search for lower electronic states ran on each final structure, and included magnetic ones. PBEsol, RPBE and LDA repeated the highest points as single points on r²SCAN's structures, at 390, 390 and 390 eV. The structures were scaled by 0.991 for PBEsol, 1.004 for RPBE and 0.985 for LDA, which brings the pure host to that functional's own volume. As one of a random few per cent, r²SCAN's single points were repeated in VASP 6.6.1, at 520 eV and from our DFT code's moments, on the coarser mesh and with our DFT code's change to the finer one added. There is no spin–orbit coupling, and no vibration or temperature. Neighbours are listed out to 2.87 Å, or to 1.22 times the nearest one's distance if that is more.", "known_errors": "The energy of slip hasn't been checked against measurements. Cells half as long again moved six curves' tops by 0.3% on average. A search on a wider grid, with about four times the points, found no lower unbroken path for any of 20 curves drawn at random.", "geometry_r2SCAN": {"vector_in_the_printed_cells_ang": [3.332, 0.0, 0.0], "its_length_ang": 3.332, "gap_between_the_atomic_planes_ang": 1.666}, "straight_path": {"highest_energy_mJ_per_m2": {"r2SCAN": 2116, "PBEsol": 2319, "RPBE": 1962, "LDA": 2409, "r2SCAN in VASP": 2116}, "agreement": "The methods agree on the sign. They span 447, or 20% of their mean size.", "its_share_of_the_vector": 0.5, "steepest_slope_r2SCAN_GPa": 21.09, "curve_r2SCAN": {"share_of_the_vector": [0.083, 0.167, 0.25, 0.333, 0.417, 0.5], "energy_mJ_per_m2": [275, 833, 1376, 1788, 2035, 2116], "restoring_stress_GPa": [17.53, 20.94, 17.56, 11.92, 5.88, 0.0], "expansion_along_the_normal_ang": [0.05, 0.14, 0.24, 0.32, 0.37, 0.39], "shortest_distance_across_the_plane_ang": ["C–Zr 2.23", "Zr–C 2.19", "Zr–C 2.18", "Zr–C 2.19", "Zr–C 2.20", "Zr–C 2.20"]}, "at_the_highest_point_r2SCAN": {"on_the_coarser_mesh_mJ_per_m2": 2128, "nearest_inequivalent_atoms": [{"element": "C", "height_ang": 1.08, "neighbours_ang": "1 Zr at 2.200, 2 Zr at 2.297, 2 Zr at 2.356", "bader_charge_e": -1.89}, {"element": "Zr", "height_ang": 1.1, "neighbours_ang": "1 C at 2.200, 2 C at 2.258, 2 C at 2.356", "bader_charge_e": 1.94}, {"element": "C", "height_ang": 2.62, "neighbours_ang": "2 Zr at 2.258, 2 Zr at 2.356, 2 Zr at 2.418", "bader_charge_e": -2.04}, {"element": "Zr", "height_ang": 2.66, "neighbours_ang": "2 C at 2.297, 2 C at 2.356, 2 C at 2.380", "bader_charge_e": 2.01}, {"element": "C", "height_ang": 4.36, "neighbours_ang": "2 Zr at 2.349, 2 Zr at 2.356, 2 Zr at 2.380", "bader_charge_e": -1.99}, {"element": "Zr", "height_ang": 4.38, "neighbours_ang": "2 C at 2.322, 2 C at 2.356, 2 C at 2.418", "bader_charge_e": 2.0}], "cell_ang": [[3.332, 0.0, 0.0], [0.0, 4.712, 0.0], [0.0, -2.356, 22.047]], "atoms_ang": ["Zr 1.666 2.356 0.891", "C 1.666 0.000 0.896", "Zr 0.000 0.000 2.547", "C 0.000 2.356 2.555", "Zr 1.666 2.356 4.225", "C 1.666 0.000 4.242", "Zr 0.000 0.000 5.861", "C 0.000 2.356 5.881", "Zr 1.666 2.356 7.581", "C 1.666 0.000 7.613", "Zr 0.000 0.000 9.138", "C 0.000 2.356 9.162", "Zr 0.000 2.356 11.362", "C 0.000 0.000 11.337", "Zr 1.666 0.000 12.919", "C 1.666 2.356 12.886", "Zr 0.000 2.356 14.639", "C 0.000 0.000 14.618", "Zr 1.666 0.000 16.275", "C 1.666 2.356 16.257", "Zr 0.000 2.356 17.952", "C 0.000 0.000 17.944", "Zr 1.666 0.000 19.608", "C 1.666 2.356 19.603", "Zr 0.000 2.356 21.273", "C 0.000 0.000 21.273"]}}, "perfect_crystal_r2SCAN": {"space_group": "Fm-3m (225)", "unstrained_cell_to_which_the_indices_refer": {"a_ang": 4.712, "b_ang": 4.712, "c_ang": 4.712, "alpha": 90.0, "beta": 90.0, "gamma": 90.0}, "bulk_modulus_at_fixed_shape_and_sites_GPa": 230, "atoms": [{"element": "Zr", "neighbours_ang": "6 C at 2.356", "bader_charge_e": 2.0}, {"element": "C", "neighbours_ang": "6 Zr at 2.356", "bader_charge_e": -2.0}]}, "run_times": ["r²SCAN relaxation of the perfect crystal, in our DFT code (2 atoms): 15 s on 8 vCPUs (AMD EPYC).", "a search of paths of slip on the learned potential PET-MAD (16 atoms): 35 s on 16 vCPUs (AMD EPYC).", "r²SCAN single points of the perfect crystal, in our DFT code (26 atoms): 175 s on 8 vCPUs (AMD EPYC).", "r²SCAN relaxations and single points along a slip, in our DFT code, 7 runs (26 atoms): 134 to 429 s each on 16 vCPUs (AMD EPYC, Intel Xeon).", "PBEsol search for the perfect crystal's volume, in our DFT code (2 atoms): 8 s on 8 vCPUs (AMD EPYC 9755).", "PBEsol single points on r²SCAN's structures, in our DFT code (26 atoms): 180 s on 16 vCPUs (AMD EPYC).", "RPBE search for the perfect crystal's volume, in our DFT code (2 atoms): 9 s on 8 vCPUs (AMD EPYC 9755).", "RPBE single points on r²SCAN's structures, in our DFT code (26 atoms): 159 s on 16 vCPUs (Intel Xeon 6975P-C).", "LDA search for the perfect crystal's volume, in our DFT code (2 atoms): 9 s on 8 vCPUs (AMD EPYC 9755).", "LDA single points on r²SCAN's structures, in our DFT code (26 atoms): 131 s on 16 vCPUs (Intel Xeon 6975P-C)."]}